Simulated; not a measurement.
{"material": "C2/m Pt₃Si(10-1) on Pnma MoO₃(100)", "family": "metals on semiconductors and insulators", "design": {"substrate": "MoO3", "film": "Pt3Si", "fit": 1}, "method": "One abrupt interface between two stoichiometric slabs in vacuum, at 0 K, with the film strained to the substrate. Indices are on the axes of each space group's standard setting. Each crystal was relaxed beforehand in r²SCAN+rVV10 in VASP. The learned potential PET-MAD ranked its faces and endings, and with D3 chose the arrangement, and but for magnetic metals and some other magnets set the film's thinning and inner displacements and each slab's far face, which DFT holds as they are. r²SCAN+rVV10 in our DFT code (PAW, 480 eV, dipole correction) relaxed up to 6 Å on each side of the interface, and the same atoms of each slab alone, for up to three pairs of endings. The values are those of the pair with the highest work of separation less the cost of its two cuts, which is the potential's less what the bare slabs gain in DFT. Band edges are those of the unstrained bulk crystals in HSE06, plus any spin–orbit shift from r²SCAN in VASP, lined up by the atoms' potentials in each slab's middle, and followed to the interface along any field there.", "check_against_measurements": {"summary": "The barriers were compared with published measurements on 249 pairs, whatever face was measured and with a pair's two barriers related by its measured gap, and were 0.45 eV off for electrons and 0.53 for holes (root mean square), with the largest misses on wide gaps. Their differences between two substrates under one metal beat predicting none, though for electrons only narrowly without the gaps of over 5 eV, but those between two metals on one substrate didn't: they were 0.44 eV off against 0.38, though 70% of those measured at 0.2 eV or more had the right sign. The works were compared with those of 62 pairs, mostly from liquid drops on ceramics or glass and then raised by 28% (the median by which the solid metals' calculated surface energies exceed their liquids' measured surface tensions), and were 0.76 J/m² too high on average, most of all on nitrides, SiC and diamond, and their differences were worse than predicting none (1.04 against 0.54 J/m²). The dipole is unchecked. Where two metals' barriers were calculated to differ by 0.65 eV or more, the measured difference was typically a third of that, so a ranking of metals is the calculation's, and may not hold in real contacts. The 25 electron barriers that were calculated at 0.6 eV or less, with 1.5 eV or more for holes, were 0.5 eV too low on average. About a fifth of the library was added after this comparison: most of its magnets, ordered alloys and semimetals, every crystal of over 24 atoms, and those with Pr, Nd or a noble gas. Eleven electron barriers with those metals, seven of them Cr's, were then 0.77 eV off, or 0.43 without Cr on BN, which was 2.2 eV too low. Three more were stopped unfinished.", "properties": {"electron barrier": {"bar": "missed, with an error in a change of substrate of 0.63 eV, against a bar of 0.40 and 1.31 for predicting no change", "least_change_taken_as_resolved": "0.65 eV"}, "hole barrier": {"bar": "missed, with an error in a change of substrate of 0.80 eV, against a bar of 0.40 and 1.71 for predicting no change", "least_change_taken_as_resolved": "0.8 eV"}}, "failed": {"a barrier's change between two metals on one substrate": "an error of 0.44 eV, against a bar of 0.40 and 0.38 for predicting no change", "work of separation": "an error in a change of 1.04 J/m², against a bar of 0.45 and 0.54 for predicting no change"}}, "known_limit": "Against measurements of liquid metals on crystals with a gap, this method's works of separation did worse than predicting no change. They are those of ideal, clean faces, and can be many times the measured ones, above all on diamond, SiC and nitrides.", "warnings": ["Nothing tests how far the two crystals would react in time, or whether this interface could be grown. Other faces, endings or oxygen contents can give very different values."], "caution": "Some of these results are doubtful; see the notes after them.", "substrate": {"formula": "MoO3", "space_group": "Pnma", "lattice_lengths_A": [13.616, 3.687, 3.901], "face": "(100)", "cells_in_the_ending": 1, "outer_planes_before_relaxing": "O, MoO at 1.8 Å, O at 2.2 Å", "on_the_relaxed_bare_face": "each element's outermost atom lies at a depth of 0.0 Å for O and 1.7 Å for Mo", "hse06_gap_eV": 3.2, "r2scan_rvv10_gap_without_spin_orbit_coupling_eV": 2.25, "spin_orbit_coupling_included": true, "bare_ionisation_energy_eV": 9.53, "bare_electron_affinity_eV": 6.32}, "film": {"formula": "Pt3Si", "space_group": "C2/m", "lattice_lengths_A": [7.682, 7.844, 5.382], "face": "(10-1)", "cells_in_the_ending": 1, "outer_planes_before_relaxing": "Si, Pt at 0.3 Å, Pt₄ at 1.1 Å, Pt at 1.9 Å", "on_the_relaxed_bare_face": "each element's outermost atom lies at a depth of 0.0 Å for Si and 0.4 Å for Pt", "note": "The lattice lengths are the unstrained crystal's, and the bare levels the strained film's.", "bare_work_function_eV": 5.18}, "fit": "2 cells of Pt₃Si(10-1) on 6 of MoO₃(100), with [010] along [001], in 86.3 Å² and 224 atoms; the film is strained by −0.5% and −1.5% in the plane and +1.1% along its normal", "values": {"electron_barrier_eV": 0.27, "hole_barrier_eV": 2.93, "work_of_separation_J_per_m2": 0.91, "shortest_distance_across_A": 1.61, "interface_dipole_eV": -1.41}, "standard_errors": {"electron_barrier_eV": 0.2, "hole_barrier_eV": 0.2, "interface_dipole_eV": 0.2}, "definitions": {"electron_barrier_eV": "The substrate's conduction edge less the Fermi level.", "hole_barrier_eV": "The Fermi level less the substrate's valence edge.", "work_of_separation_J_per_m2": "The energy to part the interface into two relaxed slabs, with the film still strained.", "shortest_distance_across_A": "The shortest distance between an atom of the substrate and one of the film.", "interface_dipole_eV": "How far joining raises the film's levels against the substrate's, from where a common vacuum level puts them.", "standard_errors": "Rough allowances for tied endings, a field in a slab, charge in r²SCAN's bands or a semimetal's gap on the k-mesh. They aren't statistical, and leave out the method's own error."}, "search": ["the learned potential PET-MAD, with D3's dispersion, relaxed 32 placings, and has a work of separation of 1.10 J/m² for this one", "MoO₃ ends, before relaxing and in one cell of its face, in O, MoO at 1.8 Å, O at 2.2 Å", "Pt₃Si ends, before relaxing and in one cell of its face, in Si, Pt at 0.3 Å, Pt₄ at 1.1 Å, Pt at 1.9 Å"], "other_endings": [], "bonding": "shortest distance across 1.61 Å (Si–O, the film's atom first); contacts within 1.17 times their covalent radii and 0.7 Å of both atoms' shortest: Si–O 2.3 per nm² at 1.61–1.62 Å, Pt–O 1.2 per nm² at 2.14 Å", "structure": {"cell_A": [[0.0, 7.803, 0.0], [-11.061, 0.0, 0.0], [0.0, 0.0, 48.0]], "symbols": "O Mo O O O O Mo O O Mo O O O O Mo O O Mo O O O O Mo O O Mo O O O O Mo O O Mo O O O O Mo O O Mo O O O O Mo O O Mo O O O O Mo O O Mo O O O O Mo O O Mo O O O O Mo O O Mo O O O O Mo O O Mo O O O O Mo O O Mo O O O O Mo O O Mo O O O O Mo O O Mo O O O O Mo O O Mo O O O O Mo O O Mo O O O O Mo O O Mo O O O O Mo O O Mo O O O O Mo O Si Pt Pt Pt Pt Pt Pt Si Si Pt Pt Pt Pt Pt Pt Si Si Pt Pt Pt Pt Pt Pt Si Si Pt Pt Pt Pt Pt Pt Si Si Pt Pt Pt Pt Pt Pt Si Si Pt Pt Pt Pt Pt Pt Si Si Pt Pt Pt Pt Pt Pt Si Si Pt Pt Pt Pt Pt Pt Si Si Pt Pt Pt Pt Pt Pt Si Si Pt Pt Pt Pt Pt Pt Si", "substrate_atoms": 144, "positions_from_the_learned_potential_A": [[-6.45, 0.11, 6.79], [-6.45, 0.28, 8.45], [-6.46, 2.02, 8.66], [-4.61, 7.79, 8.99], [-6.46, 3.9, 10.82], [-4.61, 1.88, 11.12], [-4.61, 3.61, 11.35], [-4.61, 3.77, 13.02], [-6.45, 1.82, 13.61], [-6.45, 1.65, 15.28], [-6.45, 3.82, 15.5], [-4.61, 1.95, 15.81], [-6.45, 1.95, 17.63], [-4.61, 0.08, 17.94], [-4.61, 2.25, 18.16], [-4.61, 2.08, 19.82], [-6.45, 0.13, 20.42], [-6.45, 0.28, 22.08], [-6.48, 2.01, 22.33], [-4.61, 0.01, 22.57], [-6.47, 3.89, 24.57], [-4.6, 1.89, 24.79], [-4.58, 3.62, 24.98], [-4.67, 3.81, 26.68], [-6.45, 4.01, 6.79], [-6.45, 4.18, 8.45], [-6.46, 5.92, 8.66], [-4.61, 3.89, 8.99], [-6.46, 0.0, 10.82], [-4.61, 5.78, 11.12], [-4.61, 7.51, 11.35], [-4.61, 7.67, 13.02], [-6.45, 5.72, 13.61], [-6.45, 5.55, 15.28], [-6.45, 7.72, 15.5], [-4.61, 5.85, 15.81], [-6.45, 5.85, 17.63], [-4.61, 3.98, 17.94], [-4.61, 6.15, 18.16], [-4.61, 5.99, 19.82], [-6.45, 4.04, 20.42], [-6.46, 4.2, 22.07], [-6.47, 5.94, 22.31], [-4.6, 3.9, 22.69], [-6.43, 0.0, 24.38], [-4.6, 5.76, 24.77], [-4.63, 7.51, 24.95], [-4.66, 7.69, 26.63], [-2.77, 0.11, 6.79], [-2.77, 0.28, 8.45], [-2.77, 2.02, 8.66], [-0.93, 7.79, 8.99], [-2.77, 3.9, 10.82], [-0.93, 1.88, 11.12], [-0.92, 3.61, 11.35], [-0.92, 3.77, 13.02], [-2.77, 1.82, 13.61], [-2.77, 1.65, 15.28], [-2.77, 3.82, 15.5], [-0.92, 1.95, 15.81], [-2.77, 1.95, 17.63], [-0.92, 0.08, 17.94], [-0.92, 2.25, 18.16], [-0.92, 2.08, 19.82], [-2.77, 0.13, 20.42], [-2.78, 0.28, 22.08], [-2.73, 2.02, 22.33], [-0.89, 7.8, 22.79], [-2.7, 3.89, 24.61], [-0.91, 1.86, 24.93], [-0.86, 3.59, 25.11], [-0.65, 3.8, 26.79], [-2.77, 4.01, 6.79], [-2.77, 4.18, 8.45], [-2.77, 5.92, 8.66], [-0.93, 3.89, 8.99], [-2.77, 0.0, 10.82], [-0.93, 5.78, 11.12], [-0.92, 7.51, 11.35], [-0.92, 7.67, 13.02], [-2.77, 5.72, 13.61], [-2.77, 5.55, 15.28], [-2.77, 7.72, 15.5], [-0.92, 5.85, 15.81], [-2.77, 5.85, 17.63], [-0.92, 3.98, 17.94], [-0.92, 6.15, 18.16], [-0.92, 5.99, 19.82], [-2.77, 4.04, 20.42], [-2.75, 4.18, 22.07], [-2.74, 5.92, 22.32], [-0.91, 3.9, 22.65], [-2.82, 0.01, 24.38], [-0.92, 5.8, 24.89], [-0.99, 7.52, 24.9], [-1.5, 7.71, 26.69], [-10.14, 0.11, 6.79], [-10.14, 0.28, 8.45], [-10.14, 2.02, 8.66], [-8.3, 7.79, 8.99], [-10.14, 3.9, 10.82], [-8.3, 1.88, 11.12], [-8.3, 3.61, 11.35], [-8.3, 3.77, 13.02], [-10.14, 1.82, 13.61], [-10.14, 1.65, 15.28], [-10.14, 3.82, 15.5], [-8.3, 1.95, 15.81], [-10.14, 1.95, 17.63], [-8.3, 0.08, 17.94], [-8.3, 2.25, 18.16], [-8.3, 2.08, 19.82], [-10.14, 0.13, 20.42], [-10.15, 0.27, 22.07], [-10.14, 2.0, 22.35], [-8.34, 7.79, 22.77], [-10.13, 3.89, 24.55], [-8.31, 1.85, 24.87], [-8.27, 3.59, 25.08], [-8.28, 3.78, 26.76], [-10.14, 4.01, 6.79], [-10.14, 4.18, 8.45], [-10.14, 5.92, 8.66], [-8.3, 3.89, 8.99], [-10.14, 0.0, 10.82], [-8.3, 5.78, 11.12], [-8.3, 7.51, 11.35], [-8.3, 7.67, 13.02], [-10.14, 5.72, 13.61], [-10.14, 5.55, 15.28], [-10.14, 7.72, 15.5], [-8.3, 5.85, 15.81], [-10.14, 5.85, 17.63], [-8.3, 3.98, 17.94], [-8.3, 6.15, 18.16], [-8.3, 5.99, 19.82], [-10.14, 4.04, 20.42], [-10.14, 4.2, 22.07], [-10.15, 5.94, 22.34], [-8.3, 3.92, 22.63], [-10.16, 7.77, 24.85], [-8.3, 5.8, 24.85], [-8.29, 7.52, 24.87], [-7.89, 7.71, 26.68], [-10.42, 7.73, 41.21], [-2.06, 3.82, 40.83], [-3.31, 1.39, 40.24], [-3.31, 6.25, 40.24], [-0.56, 5.96, 40.29], [-0.56, 1.69, 40.29], [-10.06, 3.83, 39.43], [-1.76, 7.72, 39.18], [-2.24, 3.82, 38.63], [-10.46, 7.73, 38.32], [-0.62, 5.24, 37.54], [-0.62, 2.4, 37.54], [-3.4, 2.05, 37.49], [-3.4, 5.6, 37.49], [-1.8, 7.73, 36.8], [-10.13, 3.82, 36.37], [-10.49, 7.73, 35.99], [-2.2, 3.82, 35.62], [-3.42, 1.36, 34.82], [-3.42, 6.29, 34.82], [-0.65, 5.97, 34.82], [-0.65, 1.68, 34.82], [-10.16, 3.82, 34.03], [-1.86, 7.73, 33.66], [-2.23, 3.83, 33.28], [-10.55, 7.73, 32.84], [-0.67, 5.24, 32.11], [-0.67, 2.42, 32.12], [-3.43, 2.08, 32.14], [-3.43, 5.58, 32.14], [-1.94, 7.73, 31.34], [-10.1, 3.83, 30.94], [-10.55, 7.73, 30.49], [-2.28, 3.83, 30.21], [-9.07, 1.42, 29.39], [-9.07, 6.23, 29.39], [-0.76, 6.05, 29.4], [-0.76, 1.61, 29.4], [-10.53, 3.83, 28.75], [-1.95, 7.73, 28.26], [-4.89, 7.73, 41.21], [-7.59, 3.82, 40.83], [-8.84, 1.39, 40.24], [-8.84, 6.25, 40.24], [-6.09, 5.96, 40.29], [-6.09, 1.69, 40.29], [-4.53, 3.83, 39.43], [-7.29, 7.72, 39.18], [-7.77, 3.82, 38.63], [-4.93, 7.73, 38.32], [-6.15, 5.24, 37.54], [-6.15, 2.4, 37.54], [-8.93, 2.05, 37.49], [-8.93, 5.6, 37.49], [-7.33, 7.73, 36.8], [-4.6, 3.82, 36.37], [-4.96, 7.73, 35.99], [-7.73, 3.82, 35.62], [-8.95, 1.36, 34.82], [-8.95, 6.29, 34.82], [-6.18, 5.97, 34.82], [-6.18, 1.68, 34.82], [-4.63, 3.82, 34.03], [-7.38, 7.73, 33.65], [-7.75, 3.83, 33.28], [-5.01, 7.73, 32.8], [-6.22, 5.26, 32.11], [-6.22, 2.4, 32.11], [-8.96, 2.08, 32.15], [-8.96, 5.57, 32.15], [-7.46, 7.73, 31.33], [-4.62, 3.83, 31.0], [-5.05, 7.73, 30.43], [-7.81, 3.83, 30.18], [-3.51, 1.38, 29.34], [-3.51, 6.27, 29.34], [-6.3, 6.03, 29.31], [-6.3, 1.62, 29.31], [-4.79, 3.83, 28.78], [-7.58, 7.73, 28.28]], "relaxed_positions_A": [[-6.45, 0.11, 6.79], [-6.45, 0.28, 8.45], [-6.46, 2.02, 8.66], [-4.61, 7.79, 8.99], [-6.46, 3.9, 10.82], [-4.61, 1.88, 11.12], [-4.61, 3.61, 11.35], [-4.61, 3.77, 13.02], [-6.45, 1.82, 13.61], [-6.45, 1.65, 15.28], [-6.45, 3.82, 15.5], [-4.61, 1.95, 15.81], [-6.45, 1.95, 17.63], [-4.61, 0.08, 17.94], [-4.61, 2.25, 18.16], [-4.61, 2.08, 19.82], [-6.45, 0.13, 20.42], [-6.45, 0.27, 22.08], [-6.53, 2.03, 22.3], [-4.62, 0.07, 22.54], [-6.5, 3.89, 24.46], [-4.63, 1.91, 24.78], [-4.62, 3.65, 24.94], [-4.64, 3.83, 26.64], [-6.45, 4.01, 6.79], [-6.45, 4.18, 8.45], [-6.46, 5.92, 8.66], [-4.61, 3.89, 8.99], [-6.46, 0.0, 10.82], [-4.61, 5.78, 11.12], [-4.61, 7.51, 11.35], [-4.61, 7.67, 13.02], [-6.45, 5.72, 13.61], [-6.45, 5.55, 15.28], [-6.45, 7.72, 15.5], [-4.61, 5.85, 15.81], [-6.45, 5.85, 17.63], [-4.61, 3.98, 17.94], [-4.61, 6.15, 18.16], [-4.61, 5.99, 19.82], [-6.45, 4.04, 20.42], [-6.47, 4.17, 22.08], [-6.49, 5.93, 22.3], [-4.62, 3.93, 22.66], [-6.41, 0.03, 24.35], [-4.62, 5.76, 24.75], [-4.63, 7.52, 24.95], [-4.65, 7.7, 26.62], [-2.77, 0.11, 6.79], [-2.77, 0.28, 8.45], [-2.77, 2.02, 8.66], [-0.93, 7.79, 8.99], [-2.77, 3.9, 10.82], [-0.93, 1.88, 11.12], [-0.92, 3.61, 11.35], [-0.92, 3.77, 13.02], [-2.77, 1.82, 13.61], [-2.77, 1.65, 15.28], [-2.77, 3.82, 15.5], [-0.92, 1.95, 15.81], [-2.77, 1.95, 17.63], [-0.92, 0.08, 17.94], [-0.92, 2.25, 18.16], [-0.92, 2.08, 19.82], [-2.77, 0.13, 20.42], [-2.78, 0.27, 22.08], [-2.72, 2.03, 22.3], [-0.88, 7.8, 22.77], [-2.75, 3.88, 24.46], [-0.92, 1.86, 24.82], [-0.93, 3.6, 24.98], [-0.9, 3.82, 26.65], [-2.77, 4.01, 6.79], [-2.77, 4.18, 8.45], [-2.77, 5.92, 8.66], [-0.93, 3.89, 8.99], [-2.77, 0.0, 10.82], [-0.93, 5.78, 11.12], [-0.92, 7.51, 11.35], [-0.92, 7.67, 13.02], [-2.77, 5.72, 13.61], [-2.77, 5.55, 15.28], [-2.77, 7.72, 15.5], [-0.92, 5.85, 15.81], [-2.77, 5.85, 17.63], [-0.92, 3.98, 17.94], [-0.92, 6.15, 18.16], [-0.92, 5.99, 19.82], [-2.77, 4.04, 20.42], [-2.77, 4.17, 22.08], [-2.75, 5.93, 22.3], [-0.92, 3.94, 22.66], [-2.84, 0.03, 24.36], [-0.95, 5.79, 24.83], [-0.97, 7.51, 24.87], [-1.48, 7.74, 26.69], [-10.14, 0.11, 6.79], [-10.14, 0.28, 8.45], [-10.14, 2.02, 8.66], [-8.3, 7.79, 8.99], [-10.14, 3.9, 10.82], [-8.3, 1.88, 11.12], [-8.3, 3.61, 11.35], [-8.3, 3.77, 13.02], [-10.14, 1.82, 13.61], [-10.14, 1.65, 15.28], [-10.14, 3.82, 15.5], [-8.3, 1.95, 15.81], [-10.14, 1.95, 17.63], [-8.3, 0.08, 17.94], [-8.3, 2.25, 18.16], [-8.3, 2.08, 19.82], [-10.14, 0.13, 20.42], [-10.15, 0.28, 22.07], [-10.15, 2.02, 22.31], [-8.37, 7.8, 22.76], [-10.16, 3.91, 24.45], [-8.34, 1.86, 24.8], [-8.32, 3.59, 24.98], [-8.38, 3.8, 26.65], [-10.14, 4.01, 6.79], [-10.14, 4.18, 8.45], [-10.14, 5.92, 8.66], [-8.3, 3.89, 8.99], [-10.14, 0.0, 10.82], [-8.3, 5.78, 11.12], [-8.3, 7.51, 11.35], [-8.3, 7.67, 13.02], [-10.14, 5.72, 13.61], [-10.14, 5.55, 15.28], [-10.14, 7.72, 15.5], [-8.3, 5.85, 15.81], [-10.14, 5.85, 17.63], [-8.3, 3.98, 17.94], [-8.3, 6.15, 18.16], [-8.3, 5.99, 19.82], [-10.14, 4.04, 20.42], [-10.15, 4.2, 22.08], [-10.16, 5.96, 22.31], [-8.33, 3.94, 22.66], [-10.16, 7.76, 24.94], [-8.3, 5.79, 24.82], [-8.29, 7.51, 24.85], [-7.81, 7.75, 26.67], [-10.34, 7.76, 41.21], [-1.98, 3.85, 40.83], [-3.23, 1.42, 40.24], [-3.23, 6.28, 40.25], [-0.48, 5.99, 40.29], [-0.48, 1.72, 40.29], [-9.98, 3.85, 39.43], [-1.68, 7.75, 39.18], [-2.16, 3.85, 38.63], [-10.38, 7.76, 38.33], [-0.54, 5.27, 37.54], [-0.54, 2.43, 37.54], [-3.32, 2.08, 37.49], [-3.32, 5.63, 37.49], [-1.72, 7.76, 36.8], [-10.05, 3.85, 36.37], [-10.41, 7.76, 35.99], [-2.12, 3.85, 35.62], [-3.34, 1.39, 34.82], [-3.34, 6.32, 34.82], [-0.57, 5.99, 34.82], [-0.57, 1.71, 34.82], [-10.08, 3.85, 34.03], [-1.77, 7.75, 33.67], [-2.18, 3.85, 33.27], [-10.48, 7.76, 32.83], [-0.63, 5.27, 32.11], [-0.63, 2.43, 32.11], [-3.39, 2.1, 32.12], [-3.39, 5.61, 32.12], [-1.89, 7.76, 31.35], [-10.07, 3.85, 31.06], [-10.61, 7.76, 30.45], [-2.28, 3.85, 30.19], [-9.02, 1.41, 29.42], [-9.02, 6.3, 29.42], [-0.69, 5.97, 29.36], [-0.69, 1.74, 29.35], [-10.17, 3.85, 28.84], [-1.8, 7.76, 28.27], [-4.81, 7.76, 41.21], [-7.51, 3.85, 40.83], [-8.76, 1.42, 40.24], [-8.76, 6.28, 40.25], [-6.01, 5.99, 40.29], [-6.01, 1.72, 40.29], [-4.45, 3.85, 39.43], [-7.21, 7.75, 39.18], [-7.69, 3.85, 38.63], [-4.85, 7.76, 38.33], [-6.07, 5.27, 37.54], [-6.07, 2.43, 37.54], [-8.85, 2.08, 37.49], [-8.85, 5.63, 37.49], [-7.25, 7.76, 36.8], [-4.52, 3.85, 36.37], [-4.88, 7.76, 35.99], [-7.65, 3.85, 35.62], [-8.87, 1.39, 34.82], [-8.87, 6.32, 34.82], [-6.1, 5.99, 34.82], [-6.1, 1.71, 34.82], [-4.55, 3.85, 34.03], [-7.3, 7.75, 33.66], [-7.68, 3.86, 33.28], [-4.94, 7.76, 32.82], [-6.16, 5.29, 32.1], [-6.16, 2.42, 32.1], [-8.9, 2.09, 32.15], [-8.9, 5.62, 32.15], [-7.4, 7.76, 31.34], [-4.59, 3.85, 31.0], [-5.01, 7.76, 30.43], [-7.75, 3.85, 30.18], [-3.44, 1.39, 29.34], [-3.44, 6.32, 29.35], [-6.24, 6.06, 29.31], [-6.24, 1.66, 29.31], [-4.71, 3.86, 28.78], [-7.53, 7.76, 28.26]], "largest_force_eV_per_A": 0.106}, "notes_on_the_results": {"warnings": ["The Fermi level has reached r²SCAN's own conduction band, whose carriers hold it back, so the barriers are less sure. The edges are read just behind the relaxed atoms."]}, "run_times": ["structure search with the learned potential PET-MAD and D3 (224 atoms): 519 s on 16 vCPUs (AMD EPYC).", "r²SCAN+rVV10 potentials and edges of a bulk crystal in our DFT code (16 atoms): 6 s on 16 vCPUs (AMD EPYC).", "HSE06 band edges of a bulk crystal in our DFT code (16 atoms): 13 s on 16 vCPUs (Intel Xeon).", "r²SCAN+rVV10 relaxation of a slab in our DFT code, 3 runs (80 to 224 atoms): 114 to 1,543 s each on 16 vCPUs (AMD EPYC).", "r²SCAN+rVV10 single point of a slab in our DFT code (224 atoms): 429 s on 60 vCPUs (Intel Xeon).", "r²SCAN+rVV10 single point of a slab in our DFT code, 2 runs (80 to 144 atoms): 129 to 139 s each on 16 vCPUs (AMD EPYC)."]}